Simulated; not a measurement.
{"formula": "SrIn2N2", "space_group": "P6_3/mmc", "property": "Seebeck coefficient against doping and temperature", "of": {"carriers": "holes"}, "method": {"name": "Boltzmann equation at a constant relaxation time, on HSE06's bands with spin–orbit coupling, as our own script fitted them to its levels and r²SCAN's", "program": "The DFT code and BoltzTraP2 26.3.1", "known_error": "In our tests on 16 doped crystals with gaps under 1 eV in r²SCAN, it missed 66 measured coefficients by 20 μV/K in the median, and nine in ten by under 70. Our checks add no k-points between the lines that a note describes, so a value can occasionally be off by several times what they show, above all where many bands cross near an edge, as in a supercell."}, "notes": ["Each mass is that of one parabolic band with as many holes and the same conductivity or Seebeck coefficient.", "The values without an axis are for grains of all orientations side by side.", "While one sign of carrier conducts, the coefficient depends on how the relaxation time changes with energy, and not on its length. The second set of values has scattering in proportion to the density of states, which in doped crystals missed measurements by more, nearly always falling short, and sometimes had the wrong sign.", "Doping only moves the Fermi level in the static crystal's bands, which is crude at 10²¹ per cm³. Phonon drag and polarons are left out, and whether the crystal can be so doped or so heated isn't calculated."], "caution": "Some of these results are doubtful; see the notes after them.", "values": {"net_doping_per_cm3": [1e+18, 1e+19, 1e+20, 1e+21], "seebeck_coefficient_microvolt_per_K": {"300 K": [488, 292, 112, 34], "600 K": [571, 373, 184, 73], "900 K": [629, 436, 245, 112]}, "seebeck_coefficient_with_scattering_by_density_of_states_microvolt_per_K": {"300 K": [460, 264, 84, -29], "600 K": [531, 333, 141, -17], "900 K": [498, 377, 182, 11]}, "seebeck_coefficient_by_axis_microvolt_per_K": {"a": {"300 K": [528, 330, 141, 34], "600 K": [606, 408, 214, 75], "900 K": [647, 464, 270, 117]}, "c": {"300 K": [484, 287, 107, 34], "600 K": [565, 367, 178, 73], "900 K": [625, 430, 240, 111]}}, "conductivity_over_relaxation_time_1e18_per_ohm_m_s": {"300 K": [0.068, 0.67, 6.0, 32], "600 K": [0.056, 0.56, 5.2, 31], "900 K": [0.046, 0.45, 4.2, 28]}, "conductivity_over_relaxation_time_by_axis_1e18_per_ohm_m_s": {"a": {"300 K": [0.011, 0.11, 1.3, 11], "600 K": [0.012, 0.12, 1.3, 10], "900 K": [0.012, 0.12, 1.1, 9.0]}, "c": {"300 K": [0.18, 1.8, 15, 72], "600 K": [0.14, 1.4, 13, 72], "900 K": [0.11, 1.1, 10, 66]}}, "undoped_seebeck_coefficient_microvolt_per_K": {"600 K": -481, "900 K": -352}, "undoped_seebeck_coefficient_with_scattering_by_density_of_states_microvolt_per_K": {"600 K": -921, "900 K": -616}, "undoped_seebeck_coefficient_by_axis_microvolt_per_K": {"a": {"600 K": -838, "900 K": -573}, "c": {"600 K": -181, "900 K": -152}}, "undoped_conductivity_over_relaxation_time_1e18_per_ohm_m_s": {"600 K": 9.1e-05, "900 K": 0.0059}, "undoped_conductivity_over_relaxation_time_by_axis_1e18_per_ohm_m_s": {"a": {"600 K": 6.2e-05, "900 K": 0.0042}, "c": {"600 K": 0.00015, "900 K": 0.0093}}, "undoped_carriers_of_each_sign_per_cm3": {"600 K": 380000000000000.0, "900 K": 2.7e+16}, "fermi_level_below_the_valence_band_top_eV": {"300 K": [-0.09, -0.03, 0.06, 0.3], "600 K": [-0.23, -0.11, 0.03, 0.27], "900 K": [-0.4, -0.22, -0.03, 0.23]}, "conductivity_mass_in_electron_masses": {"300 K": [0.41, 0.42, 0.47, 0.89], "600 K": [0.5, 0.51, 0.55, 0.91], "900 K": [0.62, 0.62, 0.66, 1.0]}, "seebeck_mass_in_electron_masses": {"300 K": [0.96, 0.95, 0.89, 1.1], "600 K": [0.91, 0.91, 0.9, 1.3], "900 K": [0.99, 0.99, 1.0, 1.4]}, "highest_power_factor_over_relaxation_time_1e10_W_per_m_K2_s": {"300 K": 8.3, "600 K": 18, "900 K": 35}, "doping_at_that_power_factor_per_cm3": {"300 K": 5e+19, "600 K": 1e+20, "900 K": 1e+21}, "seebeck_coefficient_at_that_power_factor_microvolt_per_K": {"300 K": 164, "600 K": 159, "900 K": 112}, "gap_of_these_bands_eV": 1.12}, "structure": {"cell": {"a": 3.51, "c": 16.485}, "sites": [["Sr", "2a", 0, 0, 0], ["In", "4f", "1/3", "2/3", 0.1652], ["N", "4f", "1/3", "2/3", 0.6019]], "relaxed_in": "r²SCAN", "starting_structure": "a guess, made by putting other elements into another crystal's structure, and relaxing or resizing it with learned potentials"}, "ground_state": {"method": "r²SCAN", "program": "dft", "energy_above_hull_meV_per_atom": 0, "magnetic_order": "none"}, "notes_on_the_results": {"notes": ["The bands are r²SCAN's, corrected by a fit to HSE06's own levels at 43 k-points. Near the edges the fit misses a point that is left out of it by about 2 meV, on average.", "The bands have a gap of 1.12 eV, against a gap of 0.62 eV in r²SCAN with spin–orbit coupling.", "The sums count the calculated bands' states within 1.2 eV of the band edges, with BoltzTraP2's limit on the Fermi function's argument (fd._FD_XMAX) set to 60. For the second set, our script finds the mean squared velocity at each energy in bins of 0.005 meV, on up to eight randomly shifted k-meshes.", "BoltzTraP2 interpolated the bands from 210 k-points that symmetry leaves distinct, and misses further points near the edges by about 1 meV. The crystal's lattice planes lie up to 16.5 Å apart, so each k-point near a band edge was put on a line of 12 across the zone, at right angles to those planes. As a check, the sums were repeated with lines of half as many, and with a Fourier series that is smoother from one line to the next, each time with other random shifts. That changes the given tables of Seebeck coefficients and conductivities by 5% or less, with a coefficient's size taken as at least 86 μV/K and at most 500.", "At 900 K and light doping, the undoped crystal's own electrons and holes shrink the second set's values. Those values then hang on the gap.", "The undoped values hang on the gap, and the coefficient above all on the assumption that electrons and holes have the same relaxation time. At 600 and 900 K they hold only for a perfect crystal, since a real one's defects can outnumber so few carriers. At 300 K so few carriers cross the gap that they aren't given.", "The highest power factor is sought among the dopings of 10¹⁷ to 10²¹ per cm³ that give the coefficient the carriers' own sign, and leave the Fermi level within 0.5 eV of the gap. At 900 K it is still rising at one of those limits.", "The remaining notes are on the crystal's structure and ground state.", "At its size, the gap in r²SCAN is typically 20 to 40% too narrow, by our tests, and can be under half the real one."]}, "run_times": {"this_property": ["r²SCAN+SOC single point with band energies, 3 runs (10 atoms, 128 k-points): from 12 s (bands at 20 k-points) to 16 s (bands at 32 k-points) on 16 vCPUs (Intel Xeon), summing to 43 s.", "r²SCAN+SOC single point with band energies, 2 runs (10 atoms, 128 k-points): 25 s (bands at 3 k-points) and 27 s (bands at 5 k-points) on 4 vCPUs (Intel Xeon).", "Gaussian-process model of a hybrid's correction to the bands, 3 runs: 1 to 2 s each on 4 vCPUs (AMD EPYC), summing to 5 s.", "HSE06+SOC single point with band energies, 2 runs (10 atoms, 25 k-points, light settings): 76 s (bands at 17 k-points) and 3.0 min (bands at 21 k-points) on 16 vCPUs (Intel Xeon).", "r²SCAN+SOC single point with band energies (10 atoms, 128 k-points, bands at 149 k-points): 23 s on 16 vCPUs (Intel Xeon).", "BoltzTraP2, band interpolation and Boltzmann transport, 3 runs (10 atoms, 8 bands): from 20 s to 22 s (both of those: 210 irreducible k-points) on 4 vCPUs (Intel Xeon), summing to 63 s.", "Together these used 94 vCPU-minutes."]}}